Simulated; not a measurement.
{"reaction": "SiH(CH3)(OCH3)2 + CH3OH → SiH(OCH3)3 + CH4", "what": "Protolysis in the gas: the CH3O of CH3OH takes the place of CH3 on Si, and that leaves with its H.", "about": "One reaction of two uncharged molecules in the gas. The first is a precursor for atomic layer or chemical vapour deposition, a fragment of one or the product of its earlier exchanges, and the other a co-reactant, etchant, by-product or radical that it may meet. Such reactions run where doses overlap, and are only analogues of those on a surface. The reaction was listed by rule, so the same pair may react faster in another way, and its molecules may never have been made. Each is taken as a monomer, though some, such as BH3 and many of Al's, dimerise. Formulas show which atoms are joined, and no multiple bonds.", "method": {"program": "PySCF 2.15.1, in Gaussian basis sets with density fitting. Elements beyond Kr have scalar-relativistic core potentials, and lighter ones no relativity.", "search": "The learned potential OrbMol-v2 searched each molecule's shapes, conformers and spins. It sought the path from random guesses with the bonds half made, and by drawing the free molecules together, and followed each saddle down on both sides. Isomers of one complex are taken to interconvert freely.", "structures": "The lowest few forms of each molecule and the lowest path's saddles were relaxed in ωB97X-D3(BJ), in def2-TZVP with def2-SVP on C and H. So were that path's intermediates, and the reactants' complex and the deepest one where the potential binds them by over 34 kJ/mol, in one whole spin. That functional also gave the harmonic vibrations (by finite differences), the dipoles, the Mayer bond orders and the Hirshfeld charges, whose free atoms are spherical, spin-restricted Hartree–Fock ones.", "energies": "Single points on those structures in def2-TZVPD, with no counterpoise correction. ωB97M-V is the main method, and each molecule has the spin that is lowest in it. Open shells are unrestricted, and so is a singlet saddle, pair's complex or molecule with a partly filled d shell, where ωB97X-D3(BJ) finds that lower. Those states were tested for stability only in that functional, from which the others start. The d⁰ molecules of Cr, Ru and Os were tested too, unless a doubt says otherwise, but are taken as open shells only where all four functionals prefer that by 8 kJ/mol or more, since exact exchange favours it. Other singlet molecules are restricted and untested. r²SCAN has no exact exchange, and usually puts barriers too low. Spin–orbit coupling is left out, but for the levels of free O, OH and halogen atoms, which are from separate first-order PBE0 runs in our DFT code.", "CCSD(T)": "On restricted Hartree–Fock orbitals with a frozen core, in def2-TZVPP, plus MP2's change on going to def2-QZVPP. It isn't extrapolated to a complete basis. Transition metals' outer s and p shells, and the d shells of Ga to Br and In to I, are correlated in these valence bases with no counterpoise correction, which overbinds their saddles and complexes (by up to 26 kJ/mol, or 39%, in a few tests in MP2).", "thermal_terms": "Ideal gases at 1 bar, of rigid rotors with unscaled harmonic vibrations, each in one conformer. The entropy of modes under about 100 cm⁻¹ is damped by Grimme's formula. All the methods share these terms.", "rates": "Transition-state theory from the free reactants over each saddle, with Eckart's tunnelling. That is in series with their meeting, as hard spheres 5 Å across, and with the products' parting, by detailed balance with such a meeting (or for a single product, with its falling apart at kT/h). They're forward rates, in the limit of high pressure, with any complex in a steady state. An error of 10 kJ/mol changes one eightfold at 300 °C. The shared entropies' error can be tenfold too, and isn't in the spread."}, "known_errors": ["Against measurements on small molecules, ωB97M-V missed three of our five marks. Its reaction enthalpies are off by 7 kJ/mol on average (8%) in 27 cases with no transition metal, which passed, and by 20 (24%) in 14 with one, which missed. Its 16 rates of abstraction are off threefold on average, which passed. Its 12 other rates are off twentyfold, and their changes between like cases by 106%, which missed. The worst are its only two of transition metals: Ti(NMe2)4 with NH3 is ten million times too slow, for no known reason, and Fe(CO)4 with H2, which changes spin, 20,000 times too fast. Its 20 activation energies are off by 7 kJ/mol (42%), which missed. In that order CCSD(T), which lacks that Ti case, is off by 6%, 16%, elevenfold, eightfold and 21%. Four more cases have no calculated rate. Nearly all the rates are of silanes and germanes, and none is of Mo, W, Ru, Rh or Ir, nor of an exchange between centres, a silylation, an addition to an oxo or a transfer of O.", "In 47 random cases with a rate, most of them small, a separate search from other random starts gave one over ten times higher in 1 (2%), by 300,000 times, and over ten times lower in 2.", "DFT refines only the potential's lowest saddle for a stage, unless that fails. "], "molecules": {"SiH(CH3)(OCH3)2": {"spin": "singlet", "reacting_bonds": ["Si–C 1.85 Å, order 1.15"], "charges_e": ["Si +0.46"], "dipole_D": 0.99, "symmetry_number": 1}, "CH3OH": {"spin": "singlet", "reacting_bonds": ["H–O 0.96 Å, order 0.98"], "dipole_D": 1.78, "symmetry_number": 1}, "SiH(OCH3)3": {"spin": "singlet", "reacting_bonds": ["Si–O 1.64 Å, order 1.15"], "charges_e": ["Si +0.50"], "dipole_D": 1.43, "symmetry_number": 1}, "CH4": {"spin": "singlet", "reacting_bonds": ["H–C 1.10 Å, order 1.00"], "dipole_D": 0.0, "symmetry_number": 12}}, "reaction_enthalpy_at_298_K_kJ_mol": {"ωB97M-V": -114.7, "PW6B95-D3(BJ)": -116.5, "PBE0-D3(BJ)": -107.6, "r²SCAN-D4": -117.5, "CCSD(T)": -117.1, "range": "9.9 kJ/mol, 9% of their mean size", "signs": "agree"}, "of_which_zero_point_kJ_mol": -1.2, "reaction_entropy_at_298_K_J_mol_K": -23.4, "ωB97M-V_reaction_free_energy_at_1_bar_kJ_mol": {"100 °C": -105.3, "200 °C": -101.9, "300 °C": -98.3, "400 °C": -94.6}, "paths": [{"whole_spin": "singlet", "tries": 208, "path": "The lowest found. A lower one may exist.", "stages": [{"saddle_between": "the reactants' complex and the products' complex, by descents on the potential, whose saddle is like this one", "imaginary_mode_cm-1": "1270i", "enthalpy_over_the_free_reactants_at_298_K_kJ_mol": {"ωB97M-V": 148.8, "PW6B95-D3(BJ)": 148.0, "PBE0-D3(BJ)": 141.1, "r²SCAN-D4": 134.5, "CCSD(T)": 155.2, "range": "20.7 kJ/mol, 14% of their mean size", "signs": "agree"}, "of_which_zero_point_kJ_mol": -3.1, "entropy_at_298_K_J_mol_K": -180.0, "parting": ["Si–C 2.13 Å, order 0.72", "H–O 1.16 Å, order 0.49"], "forming": ["Si–O 1.84 Å, order 0.67", "H–C 1.44 Å, order 0.37"], "other_bonds_between_the_two": ["Si–H 1.84 Å, order 0.15"], "charge_on_the_first_reactants_atoms_e": -0.11, "structure_Å": "C 0.00 0.00 0.00; H -0.53 -0.78 0.57; H -0.39 0.99 0.30; H -0.21 -0.14 -1.07; O 1.40 -0.05 0.21; Si 2.14 -1.00 1.34; H 0.94 -1.80 1.77; C 3.97 -0.26 0.55; H 3.99 -0.17 -0.55; H 4.99 -0.49 0.92; H 3.74 0.73 0.97; O 2.62 -0.45 2.83; C 1.86 -0.57 4.01; H 0.98 -1.24 3.87; H 1.49 0.42 4.33; H 2.48 -0.99 4.81; C 3.16 -3.58 1.87; H 2.16 -3.83 2.27; H 3.59 -4.47 1.39; H 3.81 -3.25 2.70; O 3.02 -2.55 0.89; H 3.76 -1.67 0.76"}]}], "rates": {"°C": [100, 200, 300, 400], "log10_rate_constant_cm3_per_molecule_and_s": {"ωB97M-V": [-36.1, -31.8, -28.9, -26.8], "PW6B95-D3(BJ)": [-36.0, -31.7, -28.8, -26.8], "PBE0-D3(BJ)": [-35.1, -31.0, -28.2, -26.2], "r²SCAN-D4": [-34.1, -30.2, -27.6, -25.7], "CCSD(T)": [-37.0, -32.5, -29.5, -27.3], "range": [2.9, 2.3, 1.9, 1.6]}, "ωB97M-V_log10_chance_per_collision": [-26.8, -22.5, -19.6, -17.6], "ωB97M-V_limited_at_300_°C_by": "a saddle", "ωB97M-V_tunnelling_factor_at_the_highest_saddle": [3.5, 2.0, 1.6, 1.4]}, "run_times": ["search over shapes, conformers and spins, with the learned potential OrbMol-v2, 4 runs (5 to 17 atoms): 9 to 56 s each on 4 vCPUs (AMD EPYC, Intel Xeon).", "ωB97X-D3(BJ) relaxations and vibrations, and single points in four functionals, in PySCF, 2 runs (16 to 17 atoms): 612 to 657 s each on 8 vCPUs (Intel Xeon).", "ωB97X-D3(BJ) relaxations and vibrations, and single points in four functionals, in PySCF, 2 runs (5 to 6 atoms): 15 to 31 s each on 4 vCPUs (AMD EPYC).", "search for a reaction's path, with the learned potential OrbMol-v2, 2 runs (22 atoms): 543 to 1,063 s each on 16 vCPUs (AMD EPYC, Intel Xeon).", "ωB97X-D3(BJ) saddle search and vibrations, and single points in four functionals, in PySCF (22 atoms): 1,935 s on 8 vCPUs (AMD EPYC).", "CCSD(T) in a triple-zeta basis, and MP2 in that and a quadruple-zeta one, in PySCF (22 atoms): 3,406 s on 32 vCPUs (AMD EPYC).", "CCSD(T) in a triple-zeta basis, and MP2 in that and a quadruple-zeta one, in PySCF, 2 runs (16 to 17 atoms): 2,056 to 2,214 s each on 16 vCPUs (AMD EPYC, Intel Xeon).", "CCSD(T) in a triple-zeta basis, and MP2 in that and a quadruple-zeta one, in PySCF, 2 runs (5 to 6 atoms): 7 to 21 s each on 4 vCPUs (AMD EPYC)."]}